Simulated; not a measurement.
{"property": "wetting of a surface by a metal: the energies of its first pseudomorphic layers", "metal": "Al", "substrate": "Nb(100)", "series": ["Whole layers on Nb(100), by the metal", "Whole layers of Al, by the substrate"], "slab": "The slab was cut from the bulk crystal, and its lowest 2 atoms are held. Its cell has 10 atoms.", "method": "Plane-wave PAW DFT, with a dipole correction, a 15×15 k-mesh and 0.15 eV of Gaussian smearing, from which the energies are extrapolated to none. r²SCAN+rVV10 (cutoff 450 eV) chose the structures. PBEsol (420 eV), rev-vdW-DF2 (420 eV) and RPBE (420 eV) relaxed those again wherever they give a value, with no wider search. Each of these has its own lattice constant. In the DFT code each final energy had a search for lower electronic states with collinear spins, which doesn't try every magnetic order. There is no spin–orbit, zero-point or thermal term, and no vibrations were calculated. The free atom is in each method's lowest state, which needn't be the real atom's.", "search": "Each layer has one atom in the face's smallest cell. It was relaxed from each deep hollow of the best stack so far. Each method then relaxed the best again from a shifted start with no symmetry, while the other places may be saddles. The buried layer began as the first, with its atom and the substrate's top one swapped. The face's smallest cell allows nothing with a longer period, such as a slightly denser or looser layer, a dislocation, a ripple, or an alloy or antiferromagnetic order within a layer, any of which could lie lower. The clean face is unreconstructed too, which favours wetting where the real one reconstructs.", "definitions": "A layer's energy is the best stack's with it less the best without it, for each atom, over the unstrained bulk metal. If the first is negative, a whole layer is lower than large islands on this bare surface, so the metal wets it in equilibrium. If it's positive, this pseudomorphic layer alone doesn't wet.", "known_errors": "This method missed our own mark against measurements. In r²SCAN+rVV10 the first layer's sign gave the observed growth in 29 of 35 pairs, and wrongly said 'wets' in 1 and 'does not wet' in 5, while guessing that metals alone are wetted gets 29. Most of the latter misses are cobalt's. Real growth needn't be in equilibrium, and no nitride or carbide was among those pairs. On twelve of their own faces, metals' layers, which should be zero, were within 0.04 eV of it (about 1% of their cohesive energies). The smallest cell can hold a layer that isn't stable. Growing a stack layer by layer can miss a lower one. ", "layers'_energies_over_the_bulk_metal_eV": {"layer 1": {"r²SCAN+rVV10": -1.29, "PBEsol": -1.24, "rev-vdW-DF2": -1.24, "RPBE": -1.12}, "layer 2": {"r²SCAN+rVV10": 0.27, "PBEsol": 0.23, "rev-vdW-DF2": 0.19, "RPBE": 0.22}, "layer 3": {"r²SCAN+rVV10": -0.13, "PBEsol": -0.1, "rev-vdW-DF2": -0.11, "RPBE": -0.11}}, "agreement_on_the_sign": {"layer 1": "all 4 methods agree", "layer 2": "all 4 methods agree", "layer 3": "all 4 methods agree"}, "first_layer's_change_of_the_surface_energy_J_per_m2": {"r²SCAN+rVV10": -1.91, "PBEsol": -1.85, "rev-vdW-DF2": -1.83, "RPBE": -1.61}, "first_layer's_binding_against_free_atoms_eV": {"r²SCAN+rVV10": 5.03, "PBEsol": 5.05, "rev-vdW-DF2": 4.58, "RPBE": 4.27}, "first_layer_buried_under_the_substrate's_top_layer_over_lying_on_it_eV": {"r²SCAN+rVV10": 1.21, "PBEsol": 1.24, "rev-vdW-DF2": 1.21, "RPBE": 1.08}, "free_atom's_unpaired_electrons": {"r²SCAN+rVV10": 1.0, "PBEsol": 1.0, "rev-vdW-DF2": 1.0, "RPBE": 1.0}, "bulk_metal_cohesive_energy_eV": {"r²SCAN+rVV10": 3.74, "PBEsol": 3.81, "rev-vdW-DF2": 3.35, "RPBE": 3.16}, "in_r²SCAN+rVV10": {"surface_cell_ang": [[3.294, 0.0], [0.0, 3.294]], "bulk_metal": "fcc, with a = 3.990 Å", "principal_strains_of_the_layers_percent": {"against its own fcc (100)": [16.8, 16.8], "against bcc (100) at the same volume per atom": [4.0, 4.0]}, "clean_slab": {"work_function_eV": 3.65}, "with 1 layer": {"neighbours_beneath_from_the_first_layer_up": ["4 Nb at 2.73 Å and 1 Nb at 3.02 Å, and straight above Nb at a depth of 3.02 Å"], "bader_charges_from_the_first_layer_up_e": [-0.04], "Hirshfeld_moments_from_the_first_layer_up_muB": [0.0], "work_function_eV": 3.9, "atoms_ang": ["Nb 0.000 0.000 2.000", "Nb 1.647 1.647 3.647", "Nb 0.000 0.000 5.249", "Nb 1.647 1.647 6.945", "Nb 0.001 0.001 8.582", "Nb 1.648 1.648 10.229", "Nb 0.002 0.002 11.866", "Nb 1.649 1.649 13.560", "Nb 0.003 0.003 15.167", "Nb 1.650 1.650 16.763", "Al 3.297 3.297 18.191"]}, "with 2 layers": {"neighbours_beneath_from_the_first_layer_up": ["4 Nb at 2.78 Å and 1 Nb at 3.07 Å, and straight above Nb at a depth of 3.07 Å", "4 Al at 2.78 Å and 1 Nb at 3.05 Å, and straight above Nb at a depth of 3.05 Å"], "bader_charges_from_the_first_layer_up_e": [0.03, -0.06], "Hirshfeld_moments_from_the_first_layer_up_muB": [0.0, 0.0], "work_function_eV": 4.54, "atoms_ang": ["Nb 0.000 0.000 2.000", "Nb 1.647 1.647 3.647", "Nb -0.001 -0.001 5.249", "Nb 1.640 1.640 6.946", "Nb -0.016 -0.016 8.577", "Nb 1.622 1.622 10.234", "Nb -0.032 -0.032 11.862", "Nb 1.609 1.609 13.541", "Nb -0.040 -0.040 15.180", "Nb 1.606 1.606 16.723", "Al 3.252 3.252 18.248", "Al 4.898 4.898 19.771"]}, "with 3 layers": {"neighbours_beneath_from_the_first_layer_up": ["4 Nb at 2.78 Å and 1 Nb at 3.06 Å, and straight above Nb at a depth of 3.06 Å", "4 Al at 2.76 Å and 1 Nb at 3.00 Å, and straight above Nb at a depth of 3.00 Å", "4 Al at 2.78 Å and 1 Al at 3.00 Å, and straight above Al at a depth of 3.00 Å"], "bader_charges_from_the_first_layer_up_e": [0.05, 0.01, -0.09], "Hirshfeld_moments_from_the_first_layer_up_muB": [0.0, 0.0, 0.0], "work_function_eV": 4.67, "atoms_ang": ["Nb 0.000 0.000 2.000", "Nb 1.647 1.647 3.647", "Nb -0.001 -0.001 5.249", "Nb 1.643 1.643 6.946", "Nb -0.007 -0.007 8.582", "Nb 1.637 1.637 10.230", "Nb -0.012 -0.012 11.866", "Nb 1.634 1.634 13.536", "Nb -0.014 -0.014 15.168", "Nb 1.633 1.633 16.703", "Al 3.280 3.280 18.225", "Al 4.927 4.927 19.700", "Al 6.573 6.573 21.222"]}, "with the buried layer": {"top_atoms_ang": ["Nb 1.644 1.644 13.517", "Nb -0.003 -0.003 15.127", "Al 1.644 1.644 16.558", "Nb 3.291 3.291 17.998"]}}, "run_times": ["r²SCAN+rVV10 relaxation of a bulk metal in the DFT code, 2 runs (1 atoms): 7 to 10 s each on 8 vCPUs (AMD EPYC).", "r²SCAN+rVV10 relaxation of a clean slab (10 atoms): 132 s on 16 vCPUs (AMD EPYC).", "r²SCAN+rVV10 relaxation of whole layers, with the search for lower states, in the DFT code, 4 runs (11 to 13 atoms): 263 to 438 s each on 8 vCPUs (AMD EPYC).", "r²SCAN+rVV10 relaxation of whole layers from a shifted start, with no symmetry, in the DFT code, 8 runs (11 to 13 atoms): 116 to 417 s each on 8 vCPUs (AMD EPYC).", "PBEsol relaxation of a bulk metal in the DFT code, 2 runs (1 atoms): 5 to 8 s each on 8 vCPUs (AMD EPYC).", "PBEsol relaxation of a clean slab (10 atoms): 10 s on 16 vCPUs (AMD EPYC).", "PBEsol relaxation of whole layers, with the search for lower states, in the DFT code, 4 runs (11 to 13 atoms): 85 to 143 s each on 8 vCPUs (AMD EPYC).", "PBEsol relaxation of whole layers from a shifted start, with no symmetry, in the DFT code, 4 runs (11 to 13 atoms): 90 to 231 s each on 8 vCPUs (AMD EPYC).", "rev-vdW-DF2 relaxation of a bulk metal in the DFT code, 2 runs (1 atoms): 6 to 9 s each on 8 vCPUs (AMD EPYC).", "rev-vdW-DF2 relaxation of a clean slab (10 atoms): 12 s on 16 vCPUs (AMD EPYC).", "rev-vdW-DF2 relaxation of whole layers, with the search for lower states, in the DFT code, 4 runs (11 to 13 atoms): 120 to 204 s each on 8 vCPUs (AMD EPYC).", "rev-vdW-DF2 relaxation of whole layers from a shifted start, with no symmetry, in the DFT code, 4 runs (11 to 13 atoms): 69 to 203 s each on 8 vCPUs (AMD EPYC).", "RPBE relaxation of a bulk metal in the DFT code, 2 runs (1 atoms): 6 to 8 s each on 8 vCPUs (AMD EPYC).", "RPBE relaxation of a clean slab (10 atoms): 11 s on 16 vCPUs (AMD EPYC).", "RPBE relaxation of whole layers, with the search for lower states, in the DFT code, 4 runs (11 to 13 atoms): 108 to 236 s each on 8 vCPUs (AMD EPYC).", "RPBE relaxation of whole layers from a shifted start, with no symmetry, in the DFT code, 4 runs (11 to 13 atoms): 84 to 205 s each on 8 vCPUs (AMD EPYC).", "r²SCAN+rVV10 single point of a clean slab, with the search for lower states, in the DFT code (10 atoms): 108 s on 16 vCPUs (AMD EPYC).", "r²SCAN+rVV10 states of a free atom in the DFT code (1 atoms): 222 s on 8 vCPUs (AMD EPYC).", "PBEsol single point of a clean slab, with the search for lower states, in the DFT code (10 atoms): 41 s on 16 vCPUs (AMD EPYC).", "PBEsol states of a free atom in the DFT code (1 atoms): 65 s on 8 vCPUs (AMD EPYC).", "rev-vdW-DF2 single point of a clean slab, with the search for lower states, in the DFT code (10 atoms): 47 s on 16 vCPUs (AMD EPYC).", "rev-vdW-DF2 states of a free atom in the DFT code (1 atoms): 147 s on 8 vCPUs (AMD EPYC).", "RPBE single point of a clean slab, with the search for lower states, in the DFT code (10 atoms): 49 s on 16 vCPUs (AMD EPYC).", "RPBE states of a free atom in the DFT code (1 atoms): 41 s on 8 vCPUs (AMD EPYC)."]}